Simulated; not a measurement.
{"property": "ideal tensile strength", "host": "Re", "host_structure": "hcp", "load": "tension along [2 -1 -1 0]", "series": ["Ideal strengths of hcp Re", "The ideal strength of hcp crystals in tension along [2 -1 -1 0]"], "definition": "The crystal is stretched along [2 -1 -1 0], which is z, with its atoms and the other five stresses relaxed. The x axis is along [0 0 0 1]. The ideal strength is the first peak of the true stress against the engineering strain, along a path that keeps the cell's periodicity and the symmetry that the load leaves. It is an upper bound for a crystal with no defects, and real ones usually fail far below it.", "method": "r²SCAN, PBEsol and RPBE each relaxed the crystal and followed its own path, in VASP 6.6.1 (a patched build), in a cell of 2 atoms with 13,122 k-points and Methfessel–Paxton smearing of 0.16 eV. All values are from plane waves to 600 eV and the PAW dataset Re_sv_GW (but Re_pv in PBEsol). Stresses were corrected for the basis's Pulay stress. An optimiser of ours relaxed whatever the load's symmetry leaves free, until what was left should change the stress by about 1% or 0.02 GPa, though a point, even the peak, can be some 6% high where the crystal is about to give way. The highest point was then nudged, within that symmetry, and relaxed again more tightly. A fall of under 2% or 0.12 GPa isn't counted as a peak. The peak is the highest calculated point, so its strain can be off by half a step, and its stress can be about 2% low. The runs had no spin, and at the highest stress a start from parallel moments found no lower state. There is no spin–orbit coupling, zero-point motion or temperature.", "known_errors": "On the cases calculated so far, the main method missed its check against published measurements, most of them taken from abstracts or at second hand: the limit in tension should be at least the strength of the best whiskers, nanowires and sheets, and was 2.4 times that at the median of 31 axes. But it was over 10% below in 5, mostly fcc metals along [1 1 0], whose measurements are themselves doubtful. Over all, the order was right in 84% of the pairs whose measurements differ by over 30%. In a sample of cases, a finer k-mesh with less smearing moved most peaks by under 1%, but several metals' by up to 7%. Where a curve pauses, the mesh can also decide whether that pause counts as the first peak, and so change the value severalfold. Single points in a second code, our DFT code, on the same structures gave most peak stresses within 2%, and all over 1 GPa within 6%. A metal's first slope is less certain than its peak. ", "doubts": ["Some of these results are doubtful; see the notes after them."], "peak_stress_GPa": {"r2SCAN": 21.0, "PBEsol": 23.1, "RPBE": 20.8}, "agreement": "The methods span 2.3 GPa, or 11% of their mean size.", "strain_at_the_peak_percent": {"r2SCAN": 14.2, "PBEsol": 14.0, "RPBE": 14.2}, "how_the_path_ends": {"r2SCAN, PBEsol and RPBE": "The stress passes through a smooth peak."}, "earlier_instability": "Whether a distortion that the path forbids sets in earlier wasn't tested.", "peak_stress_over_modulus_under_this_load_r2SCAN": 0.044, "unstrained_crystal": {"space_group": "P6_3/mmc (194)", "conventional_cell_to_which_the_indices_refer": {"r2SCAN": {"a_ang": 2.756, "c_ang": 4.462, "gamma": 120.0}, "PBEsol": {"a_ang": 2.756, "c_ang": 4.453, "gamma": 120.0}, "RPBE": {"a_ang": 2.783, "c_ang": 4.499, "gamma": 120.0}}, "modulus_under_this_load_from_the_elastic_constants_r2SCAN_GPa": 479, "the_same_from_a_parabola_through_the_path's_first_three_points_r2SCAN_GPa": 480, "structure_r2SCAN": {"cell_ang": [[0.0, 0.0, 2.756], [0.0, -2.387, -1.378], [4.462, 0.0, 0.0]], "atoms_ang": ["Re 1.115 -1.591 0.000", "Re 3.346 -0.796 1.378"]}}, "path_r2SCAN": {"columns": ["strain_percent", "stress_GPa", "energy_meV_per_atom", "volume_change_percent", "strain_along_x_percent", "strain_along_y_percent", "the_Re–Re_bond_that_stretches_most_ang"], "rows": ["0.0 | 0.0 | 0.0 | 0.0 | 0.0 | 0.0 | 2.756", "1.0 | 4.53 | 2.1 | 0.4 | -0.2 | -0.4 | 2.784", "2.5 | 10.3 | 12.4 | 1.0 | -0.5 | -1.0 | 2.825", "5.0 | 15.1 | 42.1 | 1.6 | -1.3 | -1.9 | 2.894", "7.5 | 17.6 | 77.8 | 2.1 | -2.2 | -2.9 | 2.963", "8.1 | 17.5 | 87.3 | 2.1 | -2.5 | -3.1 | 2.98", "8.8 | 17.5 | 96.8 | 2.1 | -2.9 | -3.3 | 2.998", "10.0 | 18.6 | 116.2 | 2.3 | -3.2 | -3.8 | 3.032", "12.5 | 20.5 | 157.5 | 2.8 | -3.9 | -4.9 | 3.101", "14.2 | 21.0 | 186.6 | 3.0 | -4.4 | -5.7 | 3.147", "15.0 | 20.9 | 200.7 | 3.0 | -4.6 | -6.1 | 3.17", "15.6 | 20.7 | 211.3 | 3.1 | -4.8 | -6.4 | 3.187", "16.2 | 20.2 | 221.7 | 3.1 | -4.9 | -6.7 | 3.204", "17.5 | 18.6 | 241.2 | 3.0 | -5.2 | -7.5 | 3.239"]}, "path_PBEsol_strain_percent_and_stress_GPa": "0.0 0.0; 1.0 4.73; 2.5 10.9; 5.0 16.8; 7.5 20.0; 8.8 21.5; 9.4 21.9; 10.0 21.8; 12.5 22.8; 14.0 23.1; 15.0 23.0; 15.6 22.7; 16.2 22.1; 17.5 19.9", "path_RPBE_strain_percent_and_stress_GPa": "0.0 0.0; 1.0 4.24; 2.5 9.75; 5.0 15.0; 7.5 17.9; 8.8 19.1; 9.4 19.4; 10.0 19.3; 12.5 20.3; 14.2 20.8; 15.0 20.7; 15.6 20.5; 16.2 19.8; 17.5 18.0", "at_the_highest_stress_r2SCAN": {"space_group": "Cmcm (63)", "stresses_xx_yy_zz_yz_xz_xy_GPa_tension_positive": [0.0, 0.0, 21.0, 0.0, 0.0, 0.0], "bonds_in_the_cell_with_their_lengths_unstrained_and_here_ang": ["2 Re–Re: 2.76 to 3.15", "2 Re–Re: 2.74 to 2.78", "4 Re–Re: 2.76 to 2.75", "4 Re–Re: 2.74 to 2.69"], "structure": {"cell_ang": [[0.0, 0.0, 3.147], [0.0, -2.252, -1.574], [4.266, 0.0, 0.0]], "atoms_ang": ["Re 1.066 -1.358 0.000", "Re 3.199 -0.894 1.574"]}}, "notes_on_the_results": {"doubts": ["In r²SCAN this structure is unstable, or nearly so, even with no load: its lowest phonon is 0.86i THz at q = (0.667, -0.333, 0.5), and its stiffness's least eigenvalue 165 GPa. So the values are those of a crystal that may distort only as far as its cell and symmetry allow.", "In r²SCAN the structure changes abruptly, or the stress dips, just past 7.5% strain and 17.6 GPa, so its highest stress may be another form's.", "In PBEsol the structure changes abruptly, or the stress dips, just past 9.4% strain and 21.9 GPa, so its highest stress may be another form's.", "In RPBE the structure changes abruptly, or the stress dips, just past 9.4% strain and 19.4 GPa, so its highest stress may be another form's.", "The real crystal is stable. "]}, "run_times": ["r²SCAN relaxation of the crystal, in VASP (2 atoms): 520 s on 16 vCPUs (Intel Xeon).", "r²SCAN relaxations along the path, in VASP, 4 runs (2 atoms): 550 to 1,450 s each on 16 vCPUs (AMD EPYC).", "r²SCAN single point at the peak, and a trial of moments, in VASP (2 atoms): 1,052 s on 16 vCPUs (AMD EPYC).", "r²SCAN phonons and stiffness of the unstrained crystal, in VASP (36 atoms): 6,871 s on 32 vCPUs (AMD EPYC).", "PBEsol relaxation of the crystal, in VASP (2 atoms): 60 s on 16 vCPUs (AMD EPYC).", "PBEsol relaxations along the path, in VASP, 2 runs (2 atoms): 545 to 1,266 s each on 16 vCPUs (AMD EPYC).", "RPBE relaxation of the crystal, in VASP (2 atoms): 86 s on 16 vCPUs (AMD EPYC).", "RPBE relaxations along the path, in VASP, 2 runs (2 atoms): 491 to 1,288 s each on 16 vCPUs (AMD EPYC, Intel Xeon)."]}